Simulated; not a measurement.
{"formula": "Mg3MnN3", "space_group": "Cmcm", "property": "Bader charges", "method": {"name": "r²SCAN, with Bader's analysis of the density", "program": "our DFT code", "known_error": "In our tests on over 100 crystals, our DFT code's and VASP's mean charges of an element differed by 0.01 e in the median, and by about 0.3 e at most, in perchlorates, where our DFT code's match a calculation with all the electrons."}, "notes": ["Sites are numbered by element in the order of the structure's list, and are given only where an element's atoms differ by 0.05 e or more.", "A Bader charge is not an oxidation state: in a salt it's usually smaller, and in an alloy it also counts how the atoms share the space.", "Our own script averages the atoms' charges, and gives any maximum of the density on a bond between two like atoms of a non-metal or metalloid to those atoms.", "The remaining notes are on the crystal's structure and ground state.", "r²SCAN can choose the wrong magnetic order, or give one to a crystal that really has none."], "caution": "The crystal's structure or ground state is in some doubt; see the notes after the results.", "structure": {"cell": {"a": 7.752, "b": 9.628, "c": 4.32}, "sites": [["Mg", "4c", 0, 0.1055, 0.25], ["Mg", "8g", 0.2221, 0.3899, 0.25], ["Mn", "4c", 0, 0.6962, 0.25], ["N", "4c", 0, 0.8815, 0.25], ["N", "8g", 0.204, 0.617, 0.25]], "relaxed_in": "r²SCAN", "starting_structure": "a guess, made by putting other elements into another crystal's structure, and relaxing or resizing it with learned potentials"}, "values": {"mean_charges_e": {"Mg": 1.7, "Mn": 0.72, "N": -1.94}, "charges_of_unlike_sites_e": {"N1": -2.0, "N2": -1.91}, "mean_basin_volumes_Å3": {"Mg": 5.2, "Mn": 15.2, "N": 16.6}}, "ground_state": {"method": "r²SCAN", "program": "our DFT code", "energy_above_hull_meV_per_atom": 83, "magnetic_order": "antiferromagnetic"}, "notes_on_the_results": {"notes": ["The remaining notes are on the crystal's structure and ground state.", "Learned potentials relaxed some other structures of this formula and put them higher, and DFT didn't calculate them, so one may still be lower.", "Without a U, the gap in r²SCAN of a compound with moments on an open d shell can be several times too narrow."]}, "run_times": {"this_property": ["Our DFT code, r²SCAN single point with Bader charges (14 atoms, 240 k-points, spin-polarised): 30 s on 16 vCPUs (AMD EPYC)."]}}